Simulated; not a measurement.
{"series": "A film of polar (Pca2₁) HfO₂ (001), 8 cation planes thick, at the polar bulk's lattice, between two like electrodes, polarised upwards, with one O moved from the film's outermost layer into the electrode at the bottom face", "what_changes": "both electrodes", "about": "These values are gathered from the members' own records, and the series may have further members that aren't given here. A pair of members is compared in the methods that have both. The methods disagree on it if two put it in opposite orders, each by more than any stated margin, and it's otherwise too close to tell if one is within that margin. Signs are counted likewise. A percentage is null where the mean size is within the margin. Agreement between methods doesn't show that they're right.", "quantities": [{"quantity": "the energy to make the defect, in eV", "methods_and_checks": ["Each is a shorted, periodic stack at 0 K, relaxed in r²SCAN+rVV10 in VASP from one domain, with interfaces that the learned potential PET-MAD proposed. The other methods are single points on that structure. The electrodes are strained onto the film, by amounts and in cells that can differ between members. An alloy is one ordered arrangement. A stack with an electrode of pure Fe, Co or Ni has collinear spin, and any other has no spin, even if it's magnetic. A defect can trade electrons with the electrodes, and a charged one is then a sheet of charge, which can cost more than a dilute one would. Against measurements of which electrode takes more oxygen from Hf₀.₅Zr₀.₅O₂, three of four pairs are in the right order, which just misses our mark. TiN rightly comes before RuO₂, Mo and Pt, but W wrongly comes after Pt, by 0.3 eV (9%). Faces of nearly the same energy can have very different barriers, and the search can miss a lower one. Between HfO₂, Hf₀.₅Zr₀.₅O₂ and ZrO₂ on one electrode, beyond the usual shift between those films, 30% of the barriers differed by over 0.25 eV (14% of their mean), and the worst by 2.5 eV, which can reverse the change on switching. So such a difference may come from the face that was found, and not from the film or electrode."], "members": [{"member": "Co-ended CoSi₂(001)", "note": "There is one in 52 Å², and the emptied site is -1.3 Å above the bottom cation plane and the atom is -3.3 Å above the bottom cation plane. Its cell has 52 Å², with an electrode strained by up to 6%. It has doubts on a distorted electrode.", "r²SCAN+rVV10": 2.94, "PBEsol": 2.68, "LDA": 2.54, "RPBE": 3.1}, {"member": "Ir(110)", "note": "There is one in 79 Å², and the emptied site is -1.4 Å above the bottom cation plane and the atom is -5.3 Å above the bottom cation plane. Its cell has 79 Å², with an electrode strained by up to 4%.", "r²SCAN+rVV10": 4.76, "PBEsol": 4.64, "LDA": 4.6, "RPBE": 4.53}, {"member": "IrAl(110)", "note": "There is one in 79 Å², and the emptied site is -1.4 Å above the bottom cation plane and the atom is -5.1 Å above the bottom cation plane. Its cell has 79 Å², with an electrode strained by up to 3%. It has doubts on a distorted electrode and the k-mesh.", "r²SCAN+rVV10": 3.6, "PBEsol": 3.25, "LDA": 3.02, "RPBE": 3.69}, {"member": "Mo(110)", "note": "There is one in 79 Å², and the emptied site is -1.1 Å above the bottom cation plane and the atom is -3.5 Å above the bottom cation plane. Its cell has 79 Å², with an electrode strained by up to 2%.", "r²SCAN+rVV10": 3.02, "PBEsol": 2.72, "LDA": 2.58, "RPBE": 2.95}, {"member": "NiSi₂(110)", "note": "There is one in 79 Å², and the emptied site is -1.8 Å above the bottom cation plane and the atom is -5.2 Å above the bottom cation plane. Its cell has 79 Å², with an electrode strained by up to 3%.", "r²SCAN+rVV10": 2.71, "PBEsol": 2.52, "LDA": 2.52, "RPBE": 2.3}, {"member": "O-ended IrO₂(100)", "note": "There is one in 79 Å², and the emptied site is 1.0 Å above the bottom cation plane and the atom is -3.1 Å above the bottom cation plane. Its cell has 79 Å², with an electrode strained by up to 5%. It has doubts on a distorted electrode and a change in the film itself.", "r²SCAN+rVV10": 4.42, "PBEsol": 4.46, "LDA": 4.65, "RPBE": 4.2}, {"member": "O-ended RuO₂(100)", "note": "There is one in 79 Å², and the emptied site is -1.3 Å above the bottom cation plane and the atom is -4.7 Å above the bottom cation plane. Its cell has 79 Å², with an electrode strained by up to 4%. It has doubts on spin and a change in the film itself.", "r²SCAN+rVV10": 3.84, "PBEsol": 3.74, "LDA": 3.81, "RPBE": 3.75}, {"member": "Pt(110)", "note": "There is one in 79 Å², and the emptied site is -1.3 Å above the bottom cation plane and the atom is -3.9 Å above the bottom cation plane. Its cell has 79 Å², with an electrode strained by up to 6%. It has doubts on a distorted electrode, large moves of the atoms near its defect and a change in the film itself.", "r²SCAN+rVV10": 2.7, "PBEsol": 3.12, "LDA": 3.14, "RPBE": 2.73}, {"member": "Rh(110)", "note": "There is one in 79 Å², and the emptied site is -1.4 Å above the bottom cation plane and the atom is -3.6 Å above the bottom cation plane. Its cell has 79 Å², with an electrode strained by up to 3%. It has doubts on a distorted electrode.", "r²SCAN+rVV10": 3.11, "PBEsol": 2.88, "LDA": 2.78, "RPBE": 3.07}, {"member": "RhAl(110)", "note": "There is one in 79 Å², and the emptied site is -1.2 Å above the bottom cation plane and the atom is -3.7 Å above the bottom cation plane. Its cell has 79 Å², with an electrode strained by up to 3%. It has doubts on a distorted electrode.", "r²SCAN+rVV10": 2.06, "PBEsol": 1.98, "LDA": 1.74, "RPBE": 2.39}, {"member": "Ru(0001)", "note": "There is one in 79 Å², and the emptied site is -1.3 Å above the bottom cation plane and the atom is -3.4 Å above the bottom cation plane. Its cell has 79 Å², with an electrode strained by up to 6%. It has doubts on a defect that left its place.", "r²SCAN+rVV10": 3.4, "PBEsol": 3.42, "LDA": 3.33, "RPBE": 3.5}, {"member": "RuAl(110)", "note": "There is one in 79 Å², and the emptied site is -1.4 Å above the bottom cation plane and the atom is -3.7 Å above the bottom cation plane. Its cell has 79 Å², with an electrode strained by up to 3%.", "r²SCAN+rVV10": 2.23, "PBEsol": 2.24, "LDA": 2.12, "RPBE": 2.42}, {"member": "Si-ended MoSi₂(001)", "note": "There is one in 52 Å², and the emptied site is -1.7 Å above the bottom cation plane and the atom is -5.0 Å above the bottom cation plane. Its cell has 52 Å², with an electrode strained by up to 3%. It has doubts on a distorted electrode.", "r²SCAN+rVV10": 3.91, "PBEsol": 3.54, "LDA": 3.42, "RPBE": 3.63}, {"member": "Si-ended WSi₂(001)", "note": "There is one in 52 Å², and the emptied site is -1.7 Å above the bottom cation plane and the atom is -4.9 Å above the bottom cation plane. Its cell has 52 Å², with an electrode strained by up to 3%. It has doubts on a distorted electrode.", "r²SCAN+rVV10": 4.0, "PBEsol": 3.61, "LDA": 3.49, "RPBE": 3.74}, {"member": "Ti-ended TiN(111)", "note": "There is one in 79 Å², and the emptied site is -1.4 Å above the bottom cation plane, the atom is -3.9 Å above the bottom cation plane and it has taken the site of one of the electrode's N, so the energy is that of an exchange, and not of an interstitial. Its cell has 79 Å², with an electrode strained by up to 1%. It has doubts on large moves of the atoms near its defect.", "r²SCAN+rVV10": 0.34, "PBEsol": 0.35, "LDA": 0.31, "RPBE": 0.4}, {"member": "W(110)", "note": "There is one in 79 Å², and the emptied site is -1.3 Å above the bottom cation plane and the atom is -3.3 Å above the bottom cation plane. Its cell has 79 Å², with an electrode strained by up to 2%.", "r²SCAN+rVV10": 3.5, "PBEsol": 3.21, "LDA": 3.04, "RPBE": 3.54}], "agreement": {"margin": 0.05, "all methods": {"on_each_member's_sign": {"agree": 16, "disagree": 0}, "on_each_pair's_order": {"agree": 100, "disagree": 13, "too_close_to_tell": 7}}, "PBEsol against r²SCAN+rVV10": {"on_each_member's_sign": {"agree": 16, "disagree": 0}, "on_each_pair's_order": {"agree": 110, "disagree": 7, "too_close_to_tell": 3}, "mean_difference": -0.136, "mean_absolute_difference_as_percent_of_the_mean_size": 6.3, "mean_absolute_difference_in_changes_between_members_as_percent_of_their_mean_size": 19.8}, "LDA against r²SCAN+rVV10": {"on_each_member's_sign": {"agree": 16, "disagree": 0}, "on_each_pair's_order": {"agree": 106, "disagree": 9, "too_close_to_tell": 5}, "mean_difference": -0.216, "mean_absolute_difference_as_percent_of_the_mean_size": 9.5, "mean_absolute_difference_in_changes_between_members_as_percent_of_their_mean_size": 27.5}, "RPBE against r²SCAN+rVV10": {"on_each_member's_sign": {"agree": 16, "disagree": 0}, "on_each_pair's_order": {"agree": 109, "disagree": 5, "too_close_to_tell": 6}, "mean_difference": -0.0375, "mean_absolute_difference_as_percent_of_the_mean_size": 5.1, "mean_absolute_difference_in_changes_between_members_as_percent_of_their_mean_size": 20.0}}}]}